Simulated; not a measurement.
{"formula": "MnAsO2At", "space_group": "P2_1/m", "property": "Bader charges", "method": {"name": "r²SCAN, with Bader's analysis of the density", "program": "our DFT code", "known_error": "In our tests on over 100 crystals, our DFT code's and VASP's mean charges of an element differed by 0.01 e in the median, and by about 0.3 e at most, in perchlorates, where our DFT code's match a calculation with all the electrons."}, "notes": ["Sites are numbered by element in the order of the structure's list, and are given only where an element's atoms differ by 0.05 e or more.", "A Bader charge is not an oxidation state: in a salt it's usually smaller, and in an alloy it also counts how the atoms share the space.", "Our own script averages the atoms' charges, and gives any maximum of the density on a bond between two like atoms of a non-metal or metalloid to those atoms.", "The values leave out spin–orbit coupling.", "The remaining notes are on the crystal's structure and ground state.", "Nearly all the compounds of At from which the hull is built are copies of like elements' compounds, so a missing competing phase is likelier than usual.", "Spin–orbit coupling, left out unless a result names it, is strong in At. In our r²SCAN tests it raised four astatides' formation energies by 0.2 eV per At atom, lowered KAtF₄'s by as much, and narrowed the astatides' gaps by up to 0.9 eV.", "With spin–orbit coupling a gap in r²SCAN is usually too narrow, so it needn't be nearer the real one than the gap without.", "r²SCAN can choose the wrong magnetic order, or give one to a crystal that really has none."], "caution": "The crystal's structure or ground state is in some doubt; see the notes after the results.", "structure": {"cell": {"a": 6.964, "b": 3.957, "c": 7.05, "beta": 104.56}, "sites": [["Mn", "2e", 0.1627, 0.25, 0.4279], ["As", "2e", 0.1243, 0.25, 0.9021], ["O", "2e", 0.9667, 0.25, 0.654], ["O", "2e", 0.9671, 0.25, 0.0847], ["At", "2e", 0.5539, 0.25, 0.2808]], "relaxed_in": "r²SCAN", "starting_structure": "a guess, made by putting other elements into another crystal's structure, with its cell estimated from like compounds, by learned potentials and a fit to DFT's volumes"}, "values": {"mean_charges_e": {"Mn": 1.39, "As": 1.69, "O": -1.27, "At": -0.53}, "charges_of_unlike_sites_e": {"O1": -1.32, "O2": -1.22}, "mean_basin_volumes_Å3": {"Mn": 12.4, "As": 14.3, "O": 13.0, "At": 41.3}}, "ground_state": {"method": "r²SCAN", "program": "our DFT code", "energy_above_hull_meV_per_atom": 167, "magnetic_order": "antiferromagnetic"}, "notes_on_the_results": {"notes": ["The remaining notes are on the crystal's structure and ground state.", "A non-collinear magnetic order, of which none was calculated, is likely to be lower.", "The ground state's band edges weren't searched for again with spin–orbit coupling, so its gap with that may be too wide.", "Without a U, the gap in r²SCAN of a compound with moments on an open d shell can be several times too narrow."]}, "run_times": {"this_property": ["Our DFT code, r²SCAN single point with Bader charges (20 atoms, 120 k-points, spin-polarised): 49 s on 16 vCPUs (Intel Xeon)."]}}